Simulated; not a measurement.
{"reaction": "TaCp(CO)4 + CH3OH → Ta(CH3O)(CO)4 + CpH", "what": "Protolysis in the gas: the CH3O of CH3OH takes the place of Cp on Ta, and that leaves with its H.", "abbreviations": {"CpH": "cyclopentadiene, C5H6", "Cp": "cyclopentadienyl, C5H5"}, "about": "One reaction of two uncharged molecules in the gas. The first is a precursor for atomic layer or chemical vapour deposition, a fragment of one or the product of its earlier exchanges, and the other a co-reactant, etchant, by-product or radical that it may meet. Such reactions run where doses overlap, and are only analogues of those on a surface. The reaction was listed by rule, so the same pair may react faster in another way, and its molecules may never have been made. Each is taken as a monomer, though some, such as BH3 and many of Al's, dimerise. Formulas show which atoms are joined, and no multiple bonds.", "method": {"program": "PySCF 2.15.1, in Gaussian basis sets with density fitting. Elements beyond Kr have scalar-relativistic core potentials, and lighter ones no relativity.", "search": "The learned potential OrbMol-v2 searched each molecule's shapes, conformers and spins. It sought the path from random guesses with the bonds half made, and by drawing the free molecules together, and followed each saddle down on both sides. Isomers of one complex are taken to interconvert freely.", "structures": "The lowest few forms of each molecule and the lowest path's saddles were relaxed in ωB97X-D3(BJ), in def2-TZVP with def2-SVP on C and H. So were that path's intermediates, and the reactants' complex and the deepest one where the potential binds them by over 34 kJ/mol, in one whole spin. That functional also gave the harmonic vibrations (by finite differences), the dipoles, the Mayer bond orders and the Hirshfeld charges, whose free atoms are spherical, spin-restricted Hartree–Fock ones.", "energies": "Single points on those structures in def2-TZVPD, with no counterpoise correction. ωB97M-V is the main method, and each molecule has the spin that is lowest in it. Open shells are unrestricted, and so is a singlet saddle, pair's complex or molecule with a partly filled d shell, where ωB97X-D3(BJ) finds that lower. Those states were tested for stability only in that functional, from which the others start. The d⁰ molecules of Cr, Ru and Os were tested too, unless a doubt says otherwise, but are taken as open shells only where all four functionals prefer that by 8 kJ/mol or more, since exact exchange favours it. Other singlet molecules are restricted and untested. r²SCAN has no exact exchange, and usually puts barriers too low. Spin–orbit coupling is left out, but for the levels of free O, OH and halogen atoms, which are from separate first-order PBE0 runs in our DFT code.", "thermal_terms": "Ideal gases at 1 bar, of rigid rotors with unscaled harmonic vibrations, each in one conformer. The entropy of modes under about 100 cm⁻¹ is damped by Grimme's formula. All the methods share these terms.", "rates": "Transition-state theory from the free reactants over each saddle, with Eckart's tunnelling. That is in series with their meeting, as hard spheres 5 Å across, and with the products' parting, by detailed balance with such a meeting (or for a single product, with its falling apart at kT/h). They're forward rates, in the limit of high pressure, with any complex in a steady state. An error of 10 kJ/mol changes one eightfold at 300 °C. The shared entropies' error can be tenfold too, and isn't in the spread."}, "known_errors": ["Against measurements on small molecules, ωB97M-V missed three of our five marks. Its reaction enthalpies are off by 7 kJ/mol on average (8%) in 27 cases with no transition metal, which passed, and by 20 (24%) in 14 with one, which missed. Its 16 rates of abstraction are off threefold on average, which passed. Its 12 other rates are off twentyfold, and their changes between like cases by 106%, which missed. The worst are its only two of transition metals: Ti(NMe2)4 with NH3 is ten million times too slow, for no known reason, and Fe(CO)4 with H2, which changes spin, 20,000 times too fast. Its 20 activation energies are off by 7 kJ/mol (42%), which missed. In that order CCSD(T), which lacks that Ti case, is off by 6%, 16%, elevenfold, eightfold and 21%. Four more cases have no calculated rate. Nearly all the rates are of silanes and germanes, and none is of Mo, W, Ru, Rh or Ir, nor of an exchange between centres, a silylation, an addition to an oxo or a transfer of O.", "In 47 random cases with a rate, most of them small, a separate search from other random starts gave one over ten times higher in 1 (2%), by 300,000 times, and over ten times lower in 2.", "DFT refines only the potential's lowest saddle for a stage, unless that fails. "], "molecules": {"TaCp(CO)4": {"spin": "singlet", "reacting_bonds": ["Ta–C 2.39 Å, order 0.40; summed over that group's 5 donor atoms, 1.89"], "charges_e": ["Ta +0.17"], "dipole_D": 4.14, "symmetry_number": 1}, "CH3OH": {"spin": "singlet", "reacting_bonds": ["H–O 0.96 Å, order 0.98"], "dipole_D": 1.78, "symmetry_number": 1}, "Ta(CH3O)(CO)4": {"spin": "singlet", "reacting_bonds": ["Ta–O 1.90 Å, order 1.12"], "charges_e": ["Ta +0.37"], "dipole_D": 3.85, "symmetry_number": 4}, "CpH": {"spin": "singlet", "reacting_bonds": ["H–C 1.11 Å, order 0.92"], "dipole_D": 0.49, "symmetry_number": 2}}, "reaction_enthalpy_at_298_K_kJ_mol": {"ωB97M-V": 115.7, "PW6B95-D3(BJ)": 116.4, "PBE0-D3(BJ)": 111.7, "r²SCAN-D4": 94.3, "range": "22.1 kJ/mol, 20% of their mean size", "signs": "agree"}, "of_which_zero_point_kJ_mol": -3.6, "reaction_entropy_at_298_K_J_mol_K": 13.5, "ωB97M-V_reaction_free_energy_at_1_bar_kJ_mol": {"100 °C": 110.8, "200 °C": 109.6, "300 °C": 108.5, "400 °C": 107.5}, "paths": [{"whole_spin": "singlet", "tries": 192, "path": "The lowest found. A lower one may exist.", "stages": [{"saddle_between": "the reactants' complex and the products' complex, by descents on the potential, whose saddle is like this one", "imaginary_mode_cm-1": "992i", "enthalpy_over_the_free_reactants_at_298_K_kJ_mol": {"ωB97M-V": 121.8, "PW6B95-D3(BJ)": 120.8, "PBE0-D3(BJ)": 105.3, "r²SCAN-D4": 84.9, "range": "36.9 kJ/mol, 34% of their mean size", "signs": "agree"}, "of_which_zero_point_kJ_mol": -10.5, "entropy_at_298_K_J_mol_K": -163.9, "parting": ["Ta–C 2.58 Å, order 0.33; summed over that group's 5 donor atoms, 0.88", "H–O 1.31 Å, order 0.31"], "forming": ["Ta–O 2.07 Å, order 0.59", "H–C 1.30 Å, order 0.58"], "charge_on_the_first_reactants_atoms_e": 0.02, "structure_Å": "Ta 0.00 0.00 0.00; C -0.16 0.97 3.12; H -0.26 0.29 3.97; C 1.06 1.66 2.75; H 1.82 1.97 3.47; C 0.71 2.47 1.58; H 1.38 3.16 1.07; C -0.60 2.19 1.22; H -1.18 2.71 0.46; C -1.14 1.23 2.18; H -2.17 0.86 2.20; C 1.07 -0.56 -1.67; O 1.67 -0.88 -2.60; C -0.74 1.07 -1.63; O -1.11 1.68 -2.53; C -0.24 -2.02 -0.32; O -0.38 -3.15 -0.50; C -2.04 -0.36 -0.28; O -3.16 -0.59 -0.41; C 2.71 -1.23 1.19; H 2.29 -2.25 1.32; H 3.28 -1.21 0.25; H 3.40 -1.04 2.03; O 1.68 -0.26 1.18; H 1.60 0.66 2.12"}], "lowest_complexes_found": [{"what": "the products' complex", "enthalpy_over_the_free_reactants_at_298_K_kJ_mol": {"ωB97M-V": 89.7, "PW6B95-D3(BJ)": 89.3, "PBE0-D3(BJ)": 84.8, "r²SCAN-D4": 65.6, "range": "24.1 kJ/mol, 29% of their mean size", "signs": "agree"}, "entropy_at_298_K_J_mol_K": -147.8, "parting": ["Ta–C 2.85 Å, order 0.20; summed over that group's 5 donor atoms, 0.37", "H–O 2.59 Å, order 0.00"], "forming": ["Ta–O 1.94 Å, order 0.98", "H–C 1.10 Å, order 0.91"], "charge_on_the_first_reactants_atoms_e": 0.13}]}], "rates": {"°C": [100, 200, 300, 400], "log10_rate_constant_cm3_per_molecule_and_s": {"ωB97M-V": [-31.9, -28.3, -25.9, -24.2], "PW6B95-D3(BJ)": [-31.8, -28.2, -25.8, -24.1], "PBE0-D3(BJ)": [-29.8, -26.6, -24.5, -22.9], "r²SCAN-D4": [-26.9, -24.3, -22.6, -21.4], "range": [5.0, 4.0, 3.3, 2.8]}, "ωB97M-V_log10_chance_per_collision": [-22.5, -18.9, -16.6, -14.9], "ωB97M-V_limited_at_300_°C_by": "a saddle", "ωB97M-V_tunnelling_factor_at_the_highest_saddle": [1.6, 1.3, 1.2, 1.2]}, "run_times": ["search over shapes, conformers and spins, with the learned potential OrbMol-v2, 4 runs (6 to 19 atoms): 12 to 161 s each on 4 vCPUs (AMD EPYC, Intel Xeon).", "ωB97X-D3(BJ) relaxations and vibrations, and single points in four functionals, in PySCF (19 atoms): 4,039 s on 16 vCPUs (AMD EPYC).", "ωB97X-D3(BJ) relaxations and vibrations, and single points in four functionals, in PySCF, 2 runs (6 to 11 atoms): 31 to 154 s each on 4 vCPUs (AMD EPYC).", "ωB97X-D3(BJ) relaxations and vibrations, and single points in four functionals, in PySCF (14 atoms): 3,587 s on 8 vCPUs (AMD EPYC).", "search for a reaction's path, with the learned potential OrbMol-v2, 3 runs (25 atoms): 632 to 1,209 s each on 16 vCPUs (AMD EPYC, Intel Xeon).", "ωB97X-D3(BJ) saddle search and vibrations, and single points in four functionals, in PySCF (25 atoms): 4,178 s on 16 vCPUs (AMD EPYC).", "ωB97X-D3(BJ) relaxation of a complex, its vibrations, and single points in four functionals, in PySCF (25 atoms): 8,447 s on 16 vCPUs (AMD EPYC)."]}